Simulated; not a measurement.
{"material": "R-3c LaAlO₃(11-20) on F-43m CdSe(110)", "family": "junctions of semiconductors and insulators", "design": {"substrate": "CdSe F-43m", "film": "LaAlO3", "fit": 1}, "method": "One abrupt interface between two stoichiometric slabs in vacuum, at 0 K, with the film strained to the substrate. Indices are on the axes of each space group's standard setting. Each crystal was relaxed beforehand in r²SCAN+rVV10 in VASP. The learned potential PET-MAD ranked its faces and endings, and with D3 chose the arrangement, and but for magnetic metals and some other magnets set the film's thinning and inner displacements and each slab's far face, which DFT holds as they are. r²SCAN+rVV10 in our DFT code (PAW, 480 eV, dipole correction) relaxed up to 6 Å on each side of the interface, and the same atoms of each slab alone, for up to three pairs of endings. The values are those of the pair with the highest work of separation less the cost of its two cuts, which is the potential's less what the bare slabs gain in DFT. Band edges are those of the unstrained bulk crystals in HSE06, plus any spin–orbit shift from r²SCAN in VASP, lined up by the atoms' potentials in each slab's middle, and followed to the interface along any field there.", "check_against_measurements": {"summary": "The valence offsets were compared with published measurements on 103 pairs, whatever face was measured, and the conduction offsets on 40, many of them derived from measured gaps. They were 0.91 and 0.93 eV off (root mean square). Half of the valence offsets were within 0.38 eV, but 19 missed by over 1 eV, and the worst by 3.9 eV. Sorted afterwards, those with a face that is said to be made neutral by a partly filled plane, or with a warning of a field, did no better than predicting no change, and those with a gap of over 6 eV were about 1.2 eV off. The work and the dipole are unchecked. About a fifth of the library was added after this comparison: most of its magnets, ordered alloys and semimetals, every crystal of over 24 atoms, and those with Pr, Nd or a noble gas.", "properties": {"valence offset": {"bar": "missed, with a mean error in a change of 0.92 eV, against a bar of 0.35 and 1.76 for predicting no change", "least_change_taken_as_resolved": "0.95 eV"}, "conduction offset": {"bar": "missed, with a mean error in a change of 0.70 eV, against a bar of 0.35 and 1.42 for predicting no change", "least_change_taken_as_resolved": "0.95 eV"}}}, "known_limit": "Our DFT code often warns that a k-mesh, which is shifted off Γ, lacks the crystal's symmetry. For 107 bulk crystals with that warning, the HSE06 gaps were within 0.1 eV of VASP's. Its effect on the slabs is untested.", "warnings": ["Nothing tests how far the two crystals would react in time, or whether this interface could be grown. Other faces, endings or oxygen contents can give very different values."], "caution": "Some of these results are doubtful; see the notes after them.", "substrate": {"formula": "CdSe", "space_group": "F-43m", "lattice_lengths_A": [6.111, 6.111, 6.111], "face": "(110)", "cells_in_the_ending": 1, "outer_planes_before_relaxing": "CdSe, CdSe at 2.2 Å", "on_the_relaxed_bare_face": "each element's outermost atom lies at a depth of 0.0 Å for Se and 0.7 Å for Cd", "hse06_gap_eV": 1.39, "r2scan_rvv10_gap_without_spin_orbit_coupling_eV": 1.01, "spin_orbit_coupling_included": true, "bare_ionisation_energy_eV": 6.18, "bare_electron_affinity_eV": 4.79}, "film": {"formula": "LaAlO3", "space_group": "R-3c", "lattice_lengths_A": [5.35, 5.35, 13.066], "face": "(11-20)", "cells_in_the_ending": 1, "outer_planes_before_relaxing": "O₂, La₂Al₂O at 1.2 Å, O at 1.4 Å, O₄ at 2.6 Å (the cut goes through a plane of O₄, and leaves it partly filled, with O₂)", "on_the_relaxed_bare_face": "each element's outermost atom lies at a depth of 0.0 Å for O, 0.9 Å for La and 1.1 Å for Al", "note": "The lattice lengths are the unstrained crystal's, and the bare levels the strained film's.", "hse06_gap_eV": 5.24, "r2scan_rvv10_gap_without_spin_orbit_coupling_eV": 4.34, "spin_orbit_coupling_included": true, "bare_ionisation_energy_eV": 7.57, "bare_electron_affinity_eV": 2.33}, "fit": "2 cells of LaAlO₃(11-20) on 3 of CdSe(110), with [2-201] along [1-1-2], in 79.2 Å² and 206 atoms; the film is strained by −0.8% and −1.1% in the plane and +0.6% along its normal", "values": {"valence_offset_eV": -1.8, "conduction_offset_eV": 2.05, "work_of_separation_J_per_m2": 0.74, "shortest_distance_across_A": 2.22, "interface_dipole_eV": -0.41, "alignment": "straddling (type I), with the lower conduction edge in CdSe and the higher valence edge in CdSe"}, "standard_errors": {}, "definitions": {"valence_offset_eV": "The film's valence edge less the substrate's.", "conduction_offset_eV": "The film's conduction edge less the substrate's.", "work_of_separation_J_per_m2": "The energy to part the interface into two relaxed slabs, with the film still strained.", "shortest_distance_across_A": "The shortest distance between an atom of the substrate and one of the film.", "interface_dipole_eV": "How far joining raises the film's levels against the substrate's, from where a common vacuum level puts them."}, "search": ["the learned potential PET-MAD, with D3's dispersion, relaxed 64 placings of 3 pairs of endings, and has a work of separation of 0.82 J/m² for this one", "CdSe ends, before relaxing and in one cell of its face, in CdSe, CdSe at 2.2 Å", "LaAlO₃ ends, before relaxing and in one cell of its face, in O₂, La₂Al₂O at 1.2 Å, O at 1.4 Å, O₄ at 2.6 Å (the cut goes through a plane of O₄, and leaves it partly filled, with O₂)"], "other_endings": ["in the same DFT with LaAlO₃ ending in O₂, La₂Al₂O at 1.4 Å, O at 1.6 Å, O₄ at 2.8 Å (the cut goes through a plane of O₄, and leaves it partly filled, with O₂), which ranks 0.06 J/m² behind: valence offset −1.85 eV, conduction offset +2.00 eV, dipole −0.39 eV and work of separation 0.75 J/m², with a bare ionisation energy of 7.64 eV for LaAlO₃ and O–Cd nearest across (its joined cell's furthest atom, of Cd, moved 0.75 Å)", "in the same DFT with LaAlO₃ ending in O₂, La₂Al₂O at 1.4 Å, O at 1.6 Å, O₄ at 2.8 Å (the cut goes through a plane of O₄, and leaves it partly filled, with O₂), which ranks 0.34 J/m² behind: valence offset −1.82 eV, conduction offset +2.04 eV, dipole −0.55 eV and work of separation 0.54 J/m², with a bare ionisation energy of 7.45 eV for LaAlO₃ and O–Cd nearest across (its joined cell's furthest atom, of Cd, moved 0.78 Å)"], "bonding": "shortest distance across 2.22 Å (O–Cd, the film's atom first); contacts within 1.17 times their covalent radii and 0.7 Å of both atoms' shortest: O–Cd 3.8 per nm² at 2.22–2.29 Å, La–Se 5.0 per nm² at 3.09–3.54 Å", "structure": {"cell_A": [[4.321, 6.111, 0.0], [-8.642, 6.111, 0.0], [0.0, 0.0, 56.0]], "symbols": "Cd Se Cd Se Cd Se Cd Se Cd Se Cd Se Cd Se Cd Se Cd Se Cd Se Cd Se Cd Se Cd Se Cd Se Cd Se Cd Se Cd Se Cd Se Cd Se Cd Se Cd Se Cd Se Cd Se Cd Se Cd Se Cd Se Cd Se Cd Se Cd Se Cd Se Cd Se Cd Se Cd Se O O O La La Al Al O O O O O O La La Al Al O O O O O O La La Al Al O O O O O O La La Al Al O O O O O O La La Al Al O O O O O O La La Al Al O O O O O O La La Al Al O O O O O O La La Al Al O O O O O O La La Al Al O O O O O O La La Al Al O O O O O O La La Al Al O O O O O O La La Al Al O O O O O O La La Al Al O O O O O O La La Al Al O O O", "substrate_atoms": 66, "positions_from_the_learned_potential_A": [[-4.32, 6.59, 7.85], [-2.15, 7.8, 7.11], [-2.16, 9.18, 9.34], [-4.32, 10.71, 9.51], [-4.32, 6.15, 11.67], [-2.16, 7.68, 11.58], [-2.16, 9.17, 13.77], [-4.32, 10.69, 13.77], [-4.32, 6.11, 15.93], [-2.16, 7.64, 15.93], [-2.16, 9.17, 18.09], [-4.32, 10.69, 18.09], [-4.32, 6.11, 20.25], [-2.16, 7.64, 20.25], [-2.16, 9.17, 22.41], [-4.32, 10.69, 22.41], [-4.29, 6.07, 24.58], [-2.15, 7.62, 24.5], [-2.02, 9.21, 26.57], [-4.22, 10.71, 26.65], [-4.33, 6.73, 28.52], [-1.86, 7.51, 28.53], [0.0, 0.48, 7.85], [-6.48, 7.8, 7.11], [2.17, 3.07, 9.34], [0.0, 4.6, 9.51], [0.01, 0.04, 11.67], [-6.48, 7.68, 11.58], [2.16, 3.06, 13.77], [-0.0, 4.58, 13.77], [0.0, 0.0, 15.93], [-6.48, 7.64, 15.93], [2.16, 3.06, 18.09], [-0.0, 4.58, 18.09], [-0.0, 0.0, 20.25], [-6.48, 7.64, 20.25], [2.16, 3.06, 22.41], [-0.0, 4.58, 22.41], [-0.02, 0.08, 24.52], [-6.43, 7.63, 24.58], [2.19, 3.18, 26.63], [-0.1, 4.41, 26.61], [-8.44, 6.36, 28.52], [-6.5, 8.14, 29.01], [0.0, 6.59, 7.85], [-2.15, 1.69, 7.11], [-2.16, 3.07, 9.34], [-4.32, 4.6, 9.51], [0.01, 6.15, 11.67], [-2.16, 1.57, 11.58], [-2.16, 3.06, 13.77], [-4.32, 4.58, 13.77], [0.0, 6.11, 15.93], [2.16, 7.64, 15.93], [-2.16, 3.06, 18.09], [-4.32, 4.58, 18.09], [0.0, 6.11, 20.25], [-2.16, 1.53, 20.25], [-2.16, 3.06, 22.41], [-4.32, 4.58, 22.41], [-0.01, 6.1, 24.58], [2.11, 7.67, 24.65], [-2.3, 2.93, 26.96], [-4.3, 4.69, 26.83], [0.07, 5.73, 28.85], [2.14, 7.45, 29.09], [2.52, 7.0, 48.88], [1.98, 2.85, 48.89], [-6.39, 6.45, 47.99], [0.1, 1.87, 47.95], [2.25, 4.92, 47.9], [-5.49, 8.09, 47.78], [-2.97, 10.93, 47.78], [-4.23, 9.51, 47.86], [-4.27, 11.89, 46.74], [0.14, 4.07, 46.74], [-6.31, 8.62, 46.28], [2.17, 7.33, 46.28], [2.26, 4.92, 45.27], [-4.23, 9.51, 45.16], [-6.39, 6.45, 45.14], [3.33, 6.44, 45.17], [1.18, 3.4, 45.17], [0.09, 1.87, 45.07], [0.06, 4.28, 43.92], [-4.19, 11.68, 43.92], [2.29, 7.08, 43.7], [-6.43, 8.87, 43.7], [-6.39, 6.45, 42.62], [0.1, 1.87, 42.48], [2.26, 4.92, 42.47], [-5.31, 7.98, 42.48], [-3.15, 11.03, 42.48], [-4.23, 9.5, 42.33], [-4.21, 11.91, 41.18], [0.07, 4.05, 41.18], [-6.41, 8.63, 41.08], [2.27, 7.32, 41.08], [2.25, 4.92, 39.93], [-4.23, 9.5, 39.79], [-6.39, 6.45, 39.78], [3.33, 6.45, 39.79], [1.17, 3.39, 39.79], [0.09, 1.87, 39.64], [0.11, 4.27, 38.49], [-4.25, 11.69, 38.49], [2.23, 7.1, 38.39], [-6.37, 8.85, 38.39], [-6.39, 6.45, 37.24], [0.1, 1.87, 37.1], [2.26, 4.92, 37.09], [-5.31, 7.98, 37.09], [-3.15, 11.03, 37.09], [-4.23, 9.5, 36.95], [-4.26, 11.94, 35.86], [0.12, 4.02, 35.85], [-6.36, 8.62, 35.63], [2.23, 7.34, 35.63], [2.25, 4.92, 34.52], [-4.22, 9.49, 34.44], [-6.4, 6.44, 34.42], [3.34, 6.45, 34.38], [1.17, 3.39, 34.38], [0.09, 1.87, 34.24], [0.07, 4.3, 33.24], [-4.18, 11.63, 33.28], [2.34, 7.07, 32.75], [-6.47, 8.87, 32.75], [-6.4, 6.4, 31.85], [0.07, 1.92, 31.58], [2.27, 4.92, 31.55], [-0.86, 4.89, 31.84], [-3.27, 11.08, 31.86], [0.04, 6.5, 31.62], [-4.34, 11.9, 30.66], [0.18, 4.18, 30.53], [-1.8, 10.05, 48.88], [-2.34, 5.9, 48.89], [-2.07, 3.39, 47.99], [-4.23, 4.92, 47.95], [-2.07, 7.98, 47.9], [-1.17, 5.03, 47.78], [1.35, 7.87, 47.78], [0.09, 6.45, 47.86], [0.05, 8.84, 46.74], [-4.18, 7.12, 46.74], [-1.99, 5.56, 46.28], [-2.15, 10.39, 46.28], [-2.07, 7.98, 45.27], [0.1, 6.45, 45.16], [-2.06, 3.39, 45.14], [-0.99, 9.5, 45.17], [-3.15, 6.46, 45.17], [-4.23, 4.92, 45.07], [-4.26, 7.33, 43.92], [0.13, 8.62, 43.92], [-2.03, 10.13, 43.7], [-2.11, 5.82, 43.7], [-2.07, 3.39, 42.62], [-4.23, 4.92, 42.48], [-2.06, 7.98, 42.47], [-0.99, 4.92, 42.48], [1.17, 7.98, 42.48], [0.09, 6.45, 42.33], [0.11, 8.85, 41.18], [-4.25, 7.1, 41.18], [-2.09, 5.58, 41.08], [-2.05, 10.38, 41.08], [-2.07, 7.98, 39.93], [0.1, 6.45, 39.79], [-2.06, 3.39, 39.78], [-0.99, 9.5, 39.79], [-3.15, 6.45, 39.79], [-4.23, 4.92, 39.64], [-4.21, 7.32, 38.49], [0.07, 8.63, 38.49], [-2.09, 10.16, 38.39], [-2.05, 5.79, 38.39], [-2.07, 3.39, 37.24], [-4.23, 4.92, 37.1], [-2.06, 7.98, 37.09], [-0.99, 4.92, 37.09], [1.17, 7.98, 37.09], [0.09, 6.45, 36.95], [0.06, 8.87, 35.88], [-4.19, 7.08, 35.88], [-2.03, 5.57, 35.66], [-2.1, 10.38, 35.66], [-2.06, 7.97, 34.55], [0.09, 6.46, 34.43], [-2.05, 3.4, 34.42], [-0.98, 9.49, 34.43], [-3.15, 6.46, 34.42], [-4.23, 4.92, 34.34], [-4.33, 7.35, 33.3], [0.22, 8.61, 33.31], [-2.02, 10.13, 32.9], [-2.11, 5.81, 32.89], [-2.04, 3.43, 31.83], [-4.23, 4.89, 31.82], [-2.05, 7.99, 31.55], [-5.19, 7.87, 31.78], [1.05, 8.09, 31.73], [-4.19, 9.47, 31.6], [-0.15, 9.05, 30.76], [-4.04, 6.91, 30.73]], "relaxed_positions_A": [[-4.32, 6.59, 7.85], [-2.15, 7.8, 7.11], [-2.16, 9.18, 9.34], [-4.32, 10.71, 9.51], [-4.32, 6.15, 11.67], [-2.16, 7.68, 11.58], [-2.16, 9.17, 13.77], [-4.32, 10.69, 13.77], [-4.32, 6.11, 15.93], [-2.16, 7.64, 15.93], [-2.16, 9.17, 18.09], [-4.32, 10.69, 18.09], [-4.32, 6.11, 20.25], [-2.16, 7.64, 20.25], [-2.16, 9.17, 22.41], [-4.32, 10.69, 22.41], [-4.29, 6.05, 24.59], [-2.16, 7.62, 24.5], [-2.0, 9.19, 26.59], [-4.21, 10.68, 26.63], [-4.34, 6.76, 28.52], [-1.86, 7.49, 28.54], [0.0, 0.48, 7.85], [-6.48, 7.8, 7.11], [2.17, 3.07, 9.34], [0.0, 4.6, 9.51], [0.01, 0.04, 11.67], [-6.48, 7.68, 11.58], [2.16, 3.06, 13.77], [0.0, 4.58, 13.77], [0.0, 0.0, 15.93], [-6.48, 7.64, 15.93], [2.16, 3.06, 18.09], [0.0, 4.58, 18.09], [0.0, 0.0, 20.25], [-6.48, 7.64, 20.25], [2.16, 3.06, 22.41], [0.0, 4.58, 22.41], [-0.02, 0.08, 24.51], [-6.43, 7.62, 24.56], [2.18, 3.16, 26.61], [-0.1, 4.41, 26.59], [-8.47, 6.31, 28.52], [-6.53, 8.1, 28.98], [0.0, 6.59, 7.85], [-2.15, 1.69, 7.11], [-2.16, 3.07, 9.34], [-4.32, 4.6, 9.51], [0.01, 6.15, 11.67], [-2.16, 1.57, 11.58], [-2.16, 3.06, 13.77], [-4.32, 4.58, 13.77], [0.0, 6.11, 15.93], [2.16, 7.64, 15.93], [-2.16, 3.06, 18.09], [-4.32, 4.58, 18.09], [0.0, 6.11, 20.25], [-2.16, 1.53, 20.25], [-2.16, 3.06, 22.41], [-4.32, 4.58, 22.41], [-0.01, 6.11, 24.57], [2.11, 7.67, 24.65], [-2.3, 2.93, 26.96], [-4.29, 4.69, 26.85], [0.08, 5.71, 28.84], [2.13, 7.44, 29.09], [2.53, 7.0, 48.91], [1.99, 2.85, 48.91], [-6.38, 6.46, 48.02], [0.1, 1.87, 47.98], [2.26, 4.93, 47.93], [-5.49, 8.09, 47.81], [-2.96, 10.93, 47.81], [-4.23, 9.51, 47.89], [-4.27, 11.9, 46.77], [0.14, 4.07, 46.76], [-6.31, 8.62, 46.31], [2.18, 7.34, 46.3], [2.26, 4.93, 45.3], [-4.22, 9.51, 45.19], [-6.38, 6.46, 45.17], [3.33, 6.45, 45.2], [1.18, 3.4, 45.2], [0.09, 1.87, 45.1], [0.06, 4.28, 43.95], [-4.19, 11.68, 43.95], [2.3, 7.08, 43.73], [-6.43, 8.88, 43.73], [-6.38, 6.45, 42.65], [0.1, 1.87, 42.51], [2.26, 4.93, 42.5], [-5.3, 7.98, 42.51], [-3.14, 11.04, 42.51], [-4.22, 9.51, 42.36], [-4.2, 11.91, 41.21], [0.08, 4.05, 41.21], [-6.4, 8.64, 41.11], [2.28, 7.33, 41.11], [2.26, 4.93, 39.96], [-4.22, 9.51, 39.82], [-6.38, 6.45, 39.81], [3.34, 6.45, 39.81], [1.18, 3.4, 39.81], [0.1, 1.87, 39.67], [0.12, 4.27, 38.52], [-4.24, 11.69, 38.52], [2.24, 7.11, 38.42], [-6.36, 8.85, 38.42], [-6.38, 6.45, 37.27], [0.1, 1.87, 37.13], [2.26, 4.93, 37.12], [-5.3, 7.98, 37.12], [-3.14, 11.04, 37.12], [-4.22, 9.51, 36.98], [-4.26, 11.95, 35.89], [0.13, 4.02, 35.88], [-6.36, 8.62, 35.64], [2.23, 7.34, 35.64], [2.25, 4.93, 34.53], [-4.22, 9.49, 34.45], [-6.4, 6.45, 34.44], [3.34, 6.46, 34.4], [1.17, 3.4, 34.4], [0.1, 1.87, 34.25], [0.07, 4.3, 33.26], [-4.18, 11.64, 33.3], [2.34, 7.08, 32.77], [-6.47, 8.88, 32.77], [-6.4, 6.41, 31.87], [0.07, 1.92, 31.59], [2.27, 4.93, 31.58], [-0.86, 4.89, 31.85], [-3.27, 11.09, 31.87], [0.05, 6.5, 31.64], [-4.34, 11.9, 30.66], [0.2, 4.18, 30.55], [-1.79, 10.06, 48.91], [-2.34, 5.91, 48.91], [-2.06, 3.4, 48.02], [-4.22, 4.93, 47.98], [-2.06, 7.99, 47.93], [-1.16, 5.04, 47.81], [1.36, 7.88, 47.81], [0.09, 6.46, 47.89], [0.05, 8.84, 46.77], [-4.18, 7.13, 46.76], [-1.99, 5.57, 46.31], [-2.14, 10.4, 46.3], [-2.06, 7.98, 45.3], [0.1, 6.46, 45.19], [-2.06, 3.4, 45.17], [-0.99, 9.5, 45.2], [-3.14, 6.46, 45.2], [-4.23, 4.93, 45.1], [-4.26, 7.34, 43.95], [0.13, 8.63, 43.95], [-2.02, 10.14, 43.73], [-2.1, 5.82, 43.73], [-2.06, 3.4, 42.65], [-4.22, 4.93, 42.51], [-2.06, 7.98, 42.5], [-0.98, 4.93, 42.51], [1.18, 7.98, 42.51], [0.1, 6.45, 42.36], [0.12, 8.86, 41.21], [-4.24, 7.11, 41.21], [-2.08, 5.58, 41.11], [-2.04, 10.38, 41.11], [-2.06, 7.98, 39.96], [0.1, 6.45, 39.82], [-2.06, 3.4, 39.81], [-0.98, 9.51, 39.81], [-3.14, 6.45, 39.81], [-4.22, 4.93, 39.67], [-4.2, 7.33, 38.52], [0.08, 8.64, 38.52], [-2.08, 10.17, 38.42], [-2.04, 5.8, 38.42], [-2.06, 3.4, 37.27], [-4.22, 4.93, 37.13], [-2.06, 7.98, 37.12], [-0.98, 4.93, 37.12], [1.18, 7.98, 37.12], [0.1, 6.45, 36.98], [0.06, 8.88, 35.91], [-4.19, 7.09, 35.9], [-2.03, 5.57, 35.67], [-2.1, 10.39, 35.68], [-2.06, 7.98, 34.56], [0.1, 6.47, 34.44], [-2.05, 3.4, 34.43], [-0.97, 9.49, 34.45], [-3.15, 6.46, 34.44], [-4.23, 4.93, 34.35], [-4.32, 7.35, 33.32], [0.22, 8.61, 33.33], [-2.02, 10.14, 32.91], [-2.12, 5.82, 32.9], [-2.04, 3.44, 31.83], [-4.23, 4.9, 31.81], [-2.05, 8.0, 31.58], [-5.18, 7.87, 31.8], [1.04, 8.09, 31.75], [-4.19, 9.47, 31.63], [-0.15, 9.05, 30.77], [-4.05, 6.92, 30.73]], "largest_force_eV_per_A": 0.061}, "notes_on_the_results": {"warnings": ["LaAlO₃'s bare levels, and so the dipole, are those of its partly filled plane, and may be far from a real surface's. So may the line-up, where the crystals hardly bond."]}, "run_times": ["structure search with the learned potential PET-MAD and D3 (206 atoms): 753 s on 16 vCPUs (AMD EPYC).", "r²SCAN+rVV10 potentials and edges of a bulk crystal in our DFT code, 2 runs (2 to 10 atoms): 6 to 9 s each on 16 vCPUs (Intel Xeon).", "HSE06 band edges of a bulk crystal in our DFT code, 2 runs (2 to 10 atoms): 6 to 11 s each on 16 vCPUs (AMD EPYC, Intel Xeon).", "r²SCAN+rVV10 relaxation of a slab in our DFT code, 7 runs (66 to 206 atoms): 30 to 767 s each on 16 vCPUs (AMD EPYC, Intel Xeon).", "r²SCAN+rVV10 single point of a slab in our DFT code, 7 runs (66 to 206 atoms): 82 to 1,272 s each on 16 vCPUs (Intel Xeon)."]}